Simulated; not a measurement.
{"material": "P-4m2 AlInAs₂(112) [zincblende (110)] on Pnma Na₂S₅(110)", "family": "junctions of semiconductors and insulators", "design": {"substrate": "Na2S5", "film": "AlInAs2", "fit": 1}, "method": "One abrupt interface between two stoichiometric slabs in vacuum, at 0 K, with the film strained to the substrate. Indices are on the axes of each space group's standard setting. Each crystal was relaxed beforehand in r²SCAN+rVV10 in VASP. The learned potential PET-MAD ranked its faces and endings, and with D3 chose the arrangement, and but for magnetic metals and some other magnets set the film's thinning and inner displacements and each slab's far face, which DFT holds as they are. r²SCAN+rVV10 in our DFT code (PAW, 480 eV, dipole correction) relaxed up to 6 Å on each side of the interface, and the same atoms of each slab alone, for up to three pairs of endings. The values are those of the pair with the highest work of separation less the cost of its two cuts, which is the potential's less what the bare slabs gain in DFT. Band edges are those of the unstrained bulk crystals in HSE06, plus any spin–orbit shift from r²SCAN in VASP, lined up by the atoms' potentials in each slab's middle, and followed to the interface along any field there.", "check_against_measurements": {"summary": "The valence offsets were compared with published measurements on 103 pairs, whatever face was measured, and the conduction offsets on 40, many of them derived from measured gaps. They were 0.91 and 0.93 eV off (root mean square). Half of the valence offsets were within 0.38 eV, but 19 missed by over 1 eV, and the worst by 3.9 eV. Sorted afterwards, those with a face that is said to be made neutral by a partly filled plane, or with a warning of a field, did no better than predicting no change, and those with a gap of over 6 eV were about 1.2 eV off. The work and the dipole are unchecked. About a fifth of the library was added after this comparison: most of its magnets, ordered alloys and semimetals, every crystal of over 24 atoms, and those with Pr, Nd or a noble gas.", "properties": {"valence offset": {"bar": "missed, with a mean error in a change of 0.92 eV, against a bar of 0.35 and 1.76 for predicting no change", "least_change_taken_as_resolved": "0.95 eV"}, "conduction offset": {"bar": "missed, with a mean error in a change of 0.70 eV, against a bar of 0.35 and 1.42 for predicting no change", "least_change_taken_as_resolved": "0.95 eV"}}}, "warnings": ["Only those faces of Na₂S₅ that have small cells were tried, so it may have one of lower energy.", "AlInAs₂ is a small ordered cell, which stands for a crystal whose mixed atoms are usually disordered. Its gap and band edges may differ from a random one's by a few tenths of an eV.", "Nothing tests how far the two crystals would react in time, or whether this interface could be grown. Other faces, endings or oxygen contents can give very different values."], "caution": "Some of these results are doubtful; see the notes after them.", "substrate": {"formula": "Na2S5", "space_group": "Pnma", "lattice_lengths_A": [7.573, 14.385, 5.74], "face": "(110)", "cells_in_the_ending": 1, "outer_planes_before_relaxing": "NaS, S at 0.9 Å, S₃ at 1.5 Å, Na₂ at 2.2 Å (the cut goes through a plane of NaS₂, and leaves it partly filled, with NaS)", "on_the_relaxed_bare_face": "each element's outermost atom lies at a depth of 0.0 Å for S and 0.3 Å for Na", "hse06_gap_eV": 2.78, "r2scan_rvv10_gap_without_spin_orbit_coupling_eV": 1.96, "spin_orbit_coupling_included": false, "bare_ionisation_energy_eV": 5.09, "bare_electron_affinity_eV": 2.31}, "film": {"formula": "AlInAs2", "space_group": "P-4m2", "lattice_lengths_A": [4.14, 4.14, 5.898], "face": "(112)", "cells_in_the_ending": 1, "outer_planes_before_relaxing": "AlInAs₂, AlInAs₂ at 2.2 Å", "on_the_relaxed_bare_face": "each element's outermost atom lies at a depth of 0.0 Å for As, 0.8 Å for In and 0.8 Å for Al", "note": "The lattice lengths are the unstrained crystal's, and the bare levels the strained film's.", "hse06_gap_eV": 1.4, "r2scan_rvv10_gap_without_spin_orbit_coupling_eV": 1.22, "spin_orbit_coupling_included": true, "bare_ionisation_energy_eV": 5.27, "bare_electron_affinity_eV": 3.87}, "fit": "2 cells of AlInAs₂(112) on 1 of Na₂S₅(110), with [1-10] along [001], in 93.3 Å² and 172 atoms; the film is strained by −2.0% and −2.2% in the plane and +1.6% along its normal", "values": {"valence_offset_eV": 1.16, "conduction_offset_eV": -0.22, "work_of_separation_J_per_m2": 0.56, "shortest_distance_across_A": 2.2, "interface_dipole_eV": 1.35, "alignment": "straddling (type I), with the lower conduction edge in AlInAs₂ and the higher valence edge in AlInAs₂"}, "standard_errors": {}, "definitions": {"valence_offset_eV": "The film's valence edge less the substrate's.", "conduction_offset_eV": "The film's conduction edge less the substrate's.", "work_of_separation_J_per_m2": "The energy to part the interface into two relaxed slabs, with the film still strained.", "shortest_distance_across_A": "The shortest distance between an atom of the substrate and one of the film.", "interface_dipole_eV": "How far joining raises the film's levels against the substrate's, from where a common vacuum level puts them."}, "search": ["the learned potential PET-MAD, with D3's dispersion, relaxed 32 placings, and has a work of separation of 0.55 J/m² for this one", "Na₂S₅ ends, before relaxing and in one cell of its face, in NaS, S at 0.9 Å, S₃ at 1.5 Å, Na₂ at 2.2 Å (the cut goes through a plane of NaS₂, and leaves it partly filled, with NaS)", "AlInAs₂ ends, before relaxing and in one cell of its face, in AlInAs₂, AlInAs₂ at 2.2 Å", "AlInAs₂'s indices are on its ordered cell's axes, and its (112) is the (110) face of its parent zincblende"], "other_endings": [], "bonding": "shortest distance across 2.20 Å (Al–S, the film's atom first); contacts within 1.17 times their covalent radii and 0.7 Å of both atoms' shortest: Al–S 2.1 per nm² at 2.20–2.36 Å, As–S 1.1 per nm² at 2.32 Å, As–Na 2.1 per nm² at 2.85–2.89 Å, In–S 1.1 per nm² at 2.87 Å, In–Na 1.1 per nm² at 3.40 Å", "structure": {"cell_A": [[5.74, 0.0, 0.0], [0.0, 16.257, 0.0], [0.0, 0.0, 57.6]], "symbols": "S Na S S S S Na Na S S S S S Na Na S S S S S Na Na S S S S S Na Na S S S S S Na Na S S S S S Na Na S S S S S Na Na S S S S S Na Na S S S S S Na Na S S S S S Na Na S S S S S Na Na S S S S Na S As In Al As As In Al As As In Al As As In Al As As In Al As As In Al As As In Al As As In Al As As In Al As As In Al As As In Al As As In Al As As In Al As As In Al As As In Al As As In Al As As In Al As As In Al As As In Al As As In Al As As In Al As As In Al As", "substrate_atoms": 84, "positions_from_the_learned_potential_A": [[4.97, 3.69, 7.05], [1.48, 5.38, 7.38], [0.86, 2.81, 7.96], [4.07, 5.0, 8.4], [4.86, 10.51, 8.51], [5.03, 6.87, 8.4], [2.9, 8.74, 9.41], [0.05, 0.57, 9.41], [0.68, 10.55, 9.81], [0.86, 6.74, 9.75], [1.56, 12.45, 9.82], [3.55, 2.2, 10.39], [4.77, 14.57, 10.51], [1.22, 3.99, 10.57], [4.08, 11.83, 11.09], [1.98, 1.23, 11.29], [0.67, 13.62, 11.3], [4.47, 3.37, 11.84], [3.87, 9.1, 11.94], [3.52, 5.22, 11.94], [0.02, 7.06, 12.55], [2.88, 15.13, 12.57], [2.23, 8.9, 13.17], [1.92, 5.04, 13.23], [1.3, 10.74, 13.27], [5.1, 0.48, 13.72], [3.82, 12.84, 13.85], [1.69, 2.29, 13.88], [4.56, 10.05, 14.57], [0.95, 15.77, 14.59], [2.23, 11.87, 14.73], [4.16, 1.61, 15.18], [4.79, 7.31, 15.22], [5.1, 3.45, 15.28], [2.87, 5.29, 15.9], [0.0, 13.42, 15.9], [0.64, 7.13, 16.52], [0.95, 3.28, 16.58], [1.57, 8.98, 16.62], [3.51, 14.97, 17.07], [4.79, 11.08, 17.21], [1.18, 0.53, 17.23], [4.05, 8.29, 17.92], [1.92, 14.0, 17.95], [0.64, 10.11, 18.08], [4.44, 16.1, 18.53], [3.82, 5.54, 18.57], [3.51, 1.69, 18.63], [0.0, 3.53, 19.25], [2.87, 11.66, 19.25], [2.23, 5.37, 19.87], [1.92, 1.51, 19.93], [1.3, 7.21, 19.97], [5.1, 13.21, 20.42], [3.82, 9.31, 20.56], [1.69, 15.02, 20.58], [4.56, 6.53, 21.28], [0.95, 12.24, 21.3], [2.23, 8.34, 21.43], [4.16, 14.34, 21.88], [4.79, 3.78, 21.92], [5.18, 16.14, 22.13], [2.85, 1.73, 22.63], [0.1, 9.91, 22.44], [0.59, 3.66, 23.29], [1.03, 15.91, 23.43], [1.55, 5.52, 23.29], [3.69, 11.33, 23.71], [4.92, 7.75, 23.82], [1.46, 13.11, 23.91], [4.09, 5.23, 24.31], [2.05, 10.38, 24.47], [0.73, 6.74, 24.75], [4.76, 12.13, 25.31], [3.9, 1.13, 25.4], [3.88, 13.97, 25.71], [0.37, 15.73, 26.18], [3.13, 8.36, 25.91], [2.57, 1.11, 26.95], [2.55, 13.84, 27.3], [1.35, 2.87, 26.48], [3.36, 5.89, 26.9], [4.35, 3.45, 26.64], [1.21, 4.2, 27.98], [5.46, 11.61, 50.55], [4.3, 13.77, 49.75], [4.35, 1.52, 49.72], [5.66, 15.87, 50.35], [2.5, 1.47, 48.16], [0.98, 11.7, 48.22], [1.02, 15.79, 48.16], [2.46, 13.83, 47.94], [5.37, 15.71, 46.09], [3.89, 1.58, 45.95], [3.91, 13.75, 45.95], [5.4, 11.81, 45.92], [2.48, 13.68, 43.96], [1.0, 15.8, 43.87], [1.02, 11.74, 43.87], [2.48, 1.66, 43.78], [5.35, 11.67, 41.85], [3.87, 13.78, 41.76], [3.89, 1.59, 41.76], [5.35, 15.9, 41.67], [2.48, 1.52, 39.74], [1.0, 11.77, 39.65], [1.02, 15.83, 39.65], [2.48, 13.89, 39.56], [5.35, 15.76, 37.63], [3.87, 1.62, 37.54], [3.89, 13.82, 37.54], [5.35, 11.87, 37.45], [2.48, 13.74, 35.52], [1.0, 15.86, 35.43], [1.02, 11.8, 35.43], [2.48, 9.85, 35.33], [5.4, 11.73, 33.39], [3.85, 13.8, 33.3], [3.91, 1.63, 33.34], [5.34, 15.93, 33.23], [2.41, 1.55, 31.38], [0.95, 11.87, 31.07], [0.96, 15.84, 31.18], [2.48, 13.95, 31.1], [5.59, 15.7, 29.02], [4.3, 9.79, 29.56], [3.98, 13.82, 29.15], [5.45, 11.93, 28.76], [5.46, 3.48, 50.55], [4.3, 5.64, 49.75], [4.35, 9.65, 49.72], [5.66, 7.74, 50.35], [2.5, 9.6, 48.16], [0.98, 3.57, 48.22], [1.02, 7.66, 48.16], [2.46, 5.7, 47.94], [5.37, 7.58, 46.09], [3.89, 9.7, 45.95], [3.91, 5.62, 45.95], [5.4, 3.68, 45.92], [2.48, 5.56, 43.96], [1.0, 7.67, 43.87], [1.02, 3.61, 43.87], [2.48, 9.79, 43.78], [5.35, 3.54, 41.85], [3.87, 5.66, 41.76], [3.89, 9.72, 41.76], [5.35, 7.78, 41.67], [2.48, 9.65, 39.74], [1.0, 3.64, 39.65], [1.02, 7.71, 39.65], [2.48, 5.76, 39.56], [5.35, 7.63, 37.63], [3.87, 9.75, 37.54], [3.89, 5.69, 37.54], [5.35, 3.74, 37.45], [2.48, 5.62, 35.52], [1.0, 7.73, 35.43], [1.02, 3.67, 35.43], [2.48, 1.73, 35.33], [5.32, 3.62, 33.48], [3.85, 5.76, 33.28], [3.91, 9.8, 33.35], [5.37, 7.85, 33.21], [2.46, 9.74, 31.38], [1.07, 3.77, 31.37], [1.03, 7.77, 31.16], [2.55, 5.86, 31.01], [0.02, 7.75, 28.95], [3.99, 1.37, 29.36], [4.07, 6.01, 28.97], [5.12, 3.78, 29.38]], "relaxed_positions_A": [[4.97, 3.69, 7.05], [1.48, 5.38, 7.38], [0.86, 2.81, 7.96], [4.07, 5.0, 8.4], [4.86, 10.51, 8.51], [5.03, 6.87, 8.4], [2.9, 8.74, 9.41], [0.05, 0.57, 9.41], [0.68, 10.55, 9.81], [0.86, 6.74, 9.75], [1.56, 12.45, 9.82], [3.55, 2.2, 10.39], [4.77, 14.57, 10.51], [1.22, 3.99, 10.57], [4.08, 11.83, 11.09], [1.98, 1.23, 11.29], [0.67, 13.62, 11.3], [4.47, 3.37, 11.84], [3.87, 9.1, 11.94], [3.52, 5.22, 11.94], [0.02, 7.06, 12.55], [2.88, 15.13, 12.57], [2.23, 8.9, 13.17], [1.92, 5.04, 13.23], [1.3, 10.74, 13.27], [5.1, 0.48, 13.72], [3.82, 12.84, 13.85], [1.69, 2.29, 13.88], [4.56, 10.05, 14.57], [0.95, 15.77, 14.59], [2.23, 11.87, 14.73], [4.16, 1.61, 15.18], [4.79, 7.31, 15.22], [5.1, 3.45, 15.28], [2.87, 5.29, 15.9], [0.0, 13.42, 15.9], [0.64, 7.13, 16.52], [0.95, 3.28, 16.58], [1.57, 8.98, 16.62], [3.51, 14.97, 17.07], [4.79, 11.08, 17.21], [1.18, 0.53, 17.23], [4.05, 8.29, 17.92], [1.92, 14.0, 17.95], [0.64, 10.11, 18.08], [4.44, 16.1, 18.53], [3.82, 5.54, 18.57], [3.51, 1.69, 18.63], [0.0, 3.53, 19.25], [2.87, 11.66, 19.25], [2.23, 5.37, 19.87], [1.92, 1.51, 19.93], [1.3, 7.21, 19.97], [5.1, 13.21, 20.42], [3.82, 9.31, 20.56], [1.69, 15.02, 20.58], [4.56, 6.53, 21.28], [0.95, 12.24, 21.3], [2.23, 8.34, 21.43], [4.16, 14.34, 21.88], [4.79, 3.78, 21.92], [5.18, 16.13, 22.09], [2.85, 1.73, 22.66], [0.09, 9.91, 22.47], [0.57, 3.64, 23.33], [1.04, 15.88, 23.39], [1.55, 5.49, 23.31], [3.67, 11.32, 23.7], [4.92, 7.73, 23.83], [1.44, 13.08, 23.96], [4.06, 5.21, 24.36], [2.04, 10.34, 24.47], [0.73, 6.71, 24.76], [4.74, 12.11, 25.29], [3.84, 1.13, 25.36], [3.87, 13.98, 25.7], [0.33, 15.77, 26.15], [3.17, 8.36, 25.99], [2.53, 1.09, 26.94], [2.55, 13.87, 27.29], [1.32, 2.87, 26.51], [3.36, 5.87, 26.89], [4.32, 3.4, 26.7], [1.18, 4.17, 28.04], [5.46, 11.63, 50.56], [4.3, 13.79, 49.76], [4.35, 1.54, 49.73], [5.66, 15.89, 50.36], [2.5, 1.49, 48.17], [0.98, 11.72, 48.22], [1.02, 15.81, 48.16], [2.46, 13.85, 47.95], [5.37, 15.73, 46.1], [3.89, 1.6, 45.95], [3.91, 13.77, 45.96], [5.4, 11.83, 45.92], [2.48, 13.71, 43.97], [1.0, 15.82, 43.88], [1.02, 11.76, 43.88], [2.48, 1.69, 43.78], [5.35, 11.69, 41.86], [3.87, 13.81, 41.77], [3.89, 1.62, 41.77], [5.35, 15.93, 41.67], [2.48, 1.54, 39.75], [1.0, 11.79, 39.66], [1.02, 15.86, 39.66], [2.48, 13.91, 39.56], [5.35, 15.78, 37.64], [3.87, 1.65, 37.55], [3.89, 13.84, 37.55], [5.35, 11.89, 37.45], [2.48, 13.77, 35.53], [1.0, 15.89, 35.44], [1.02, 11.82, 35.44], [2.48, 9.88, 35.34], [5.41, 11.74, 33.38], [3.85, 13.8, 33.32], [3.91, 1.63, 33.35], [5.34, 15.93, 33.23], [2.41, 1.54, 31.39], [0.94, 11.85, 31.05], [0.96, 15.82, 31.19], [2.49, 13.93, 31.1], [5.61, 15.69, 28.99], [4.29, 9.78, 29.53], [4.0, 13.81, 29.15], [5.46, 11.91, 28.73], [5.46, 3.51, 50.56], [4.3, 5.66, 49.76], [4.35, 9.67, 49.73], [5.66, 7.76, 50.36], [2.5, 9.62, 48.17], [0.98, 3.59, 48.22], [1.02, 7.68, 48.16], [2.46, 5.72, 47.95], [5.37, 7.6, 46.1], [3.89, 9.73, 45.95], [3.91, 5.65, 45.96], [5.4, 3.71, 45.92], [2.48, 5.58, 43.97], [1.0, 7.7, 43.88], [1.02, 3.63, 43.88], [2.48, 9.82, 43.78], [5.35, 3.56, 41.86], [3.87, 5.68, 41.77], [3.89, 9.75, 41.77], [5.35, 7.8, 41.67], [2.48, 9.67, 39.75], [1.0, 3.66, 39.66], [1.02, 7.73, 39.66], [2.48, 5.78, 39.56], [5.35, 7.66, 37.64], [3.87, 9.77, 37.55], [3.89, 5.71, 37.55], [5.35, 3.76, 37.45], [2.48, 5.64, 35.53], [1.0, 7.76, 35.44], [1.02, 3.69, 35.44], [2.48, 1.75, 35.34], [5.31, 3.63, 33.49], [3.84, 5.78, 33.29], [3.91, 9.81, 33.35], [5.37, 7.86, 33.21], [2.47, 9.74, 31.36], [1.08, 3.77, 31.4], [1.01, 7.78, 31.15], [2.54, 5.87, 31.01], [0.01, 7.75, 28.91], [4.0, 1.34, 29.39], [4.06, 6.01, 28.97], [5.09, 3.76, 29.42]], "largest_force_eV_per_A": 0.024}, "notes_on_the_results": {"warnings": ["Na₂S₅'s bare levels, and so the dipole, are those of its partly filled plane, and may be far from a real surface's. So may the line-up, where the crystals hardly bond.", "The joined cell has rearranged, moving an atom of Na in Na₂S₅ by 1.4 Å, and another search could end elsewhere.", "The crystals have begun to react or mix, and the values include that. These atoms have lost at least half of their shortest bonds to their own crystal, and are bonded to the other: 1 S of Na₂S₅ (from S to Al) and 1 S of Na₂S₅ (from S to As)."]}, "run_times": ["structure search with the learned potential PET-MAD and D3 (172 atoms): 240 s on 16 vCPUs (Intel Xeon).", "r²SCAN+rVV10 potentials and edges of a bulk crystal in our DFT code, 2 runs (4 to 28 atoms): 4 to 12 s each on 16 vCPUs (AMD EPYC).", "HSE06 band edges of a bulk crystal in our DFT code (28 atoms): 9 s on 60 vCPUs (AMD EPYC).", "HSE06 band edges of a bulk crystal in our DFT code (4 atoms): 7 s on 16 vCPUs (AMD EPYC).", "r²SCAN+rVV10 relaxation of a slab in our DFT code, 3 runs (84 to 172 atoms): 85 to 742 s each on 16 vCPUs (AMD EPYC, Intel Xeon).", "r²SCAN+rVV10 single point of a slab in our DFT code, 3 runs (84 to 172 atoms): 41 to 176 s each on 16 vCPUs (AMD EPYC)."]}